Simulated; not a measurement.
{"series": "Adsorption of the compounds SiX4 on TiN(111), with a full layer of O in the places of the next N, and H on one O in three, beyond DFT", "what_changes": "the ligands", "about": "These values are gathered from the members' own records, and the series may have further members that aren't given here. A pair of members is compared in the methods that have both. The methods disagree on it if two put it in opposite orders, each by more than any stated margin, and it's otherwise too close to tell if one is within that margin. Signs are counted likewise. A percentage is null where the mean size is within the margin. Agreement between methods doesn't show that they're right.", "quantities": [{"quantity": "adsorption energy, in eV", "methods_and_checks": ["Plane-wave PAW DFT, with one adsorbate in a periodic slab's cell. A learned potential proposed the poses, r²SCAN+rVV10 relaxed the best, and the other functionals took its lowest structure, which they relaxed again on metals and left as it was elsewhere, so another form may be lower in them. Each value is for the lowest structure found in which the adsorbate stays whole, counted from the clean slab and the free adsorbate, and is negative for binding. A member that reacted in every start, or in effect in its lowest structure, is missing. Reactions weren't searched for and no barrier was calculated, so a member with no remark on a lower product may be only metastable too. Members can also differ in their cell, as each one's coverage shows, and unlike surfaces in their slab's thickness and in how fully they're ended. The methods beyond DFT are single points on r²SCAN+rVV10's structures. The RPA takes the whole slab and PBEsol's orbitals, and rSE adds renormalised single excitations. A CCSD(T)-corrected value is RPA+rSE's on the slab, or failing that r²SCAN+rVV10's, plus CCSD(T)'s difference from it on a capped cluster."], "members": [{"member": "SiH4", "note": "1.1 per nm²; no bond to the surface; in r²SCAN+rVV10 its class is unchecked against measurements; in RPA its class is unchecked against measurements", "RPA": -0.25, "r²SCAN+rVV10": -0.31, "rev-vdW-DF2": -0.29, "vdW-DF2": -0.32}, {"member": "SiCl4", "note": "1.1 per nm²; no bond to the surface; in r²SCAN+rVV10 its class is unchecked against measurements; in RPA its class is unchecked against measurements", "RPA": -0.44, "r²SCAN+rVV10": -0.52, "rev-vdW-DF2": -0.46, "vdW-DF2": -0.49}], "agreement": {"margin": 0.05, "all methods": {"on_each_member's_sign": {"agree": 2, "disagree": 0}, "on_each_pair's_order": {"agree": 1, "disagree": 0}}, "r²SCAN+rVV10 against RPA": {"on_each_member's_sign": {"agree": 2, "disagree": 0}, "on_each_pair's_order": {"agree": 1, "disagree": 0}, "mean_difference": -0.07, "mean_absolute_difference_as_percent_of_the_mean_size": 20.3, "mean_absolute_difference_in_changes_between_members_as_percent_of_their_mean_size": 10.5}, "rev-vdW-DF2 against RPA": {"on_each_member's_sign": {"agree": 2, "disagree": 0}, "on_each_pair's_order": {"agree": 1, "disagree": 0}, "mean_difference": -0.03, "mean_absolute_difference_as_percent_of_the_mean_size": 8.7, "mean_absolute_difference_in_changes_between_members_as_percent_of_their_mean_size": 10.5}, "vdW-DF2 against RPA": {"on_each_member's_sign": {"agree": 2, "disagree": 0}, "on_each_pair's_order": {"agree": 1, "disagree": 0}, "mean_difference": -0.06, "mean_absolute_difference_as_percent_of_the_mean_size": 17.4, "mean_absolute_difference_in_changes_between_members_as_percent_of_their_mean_size": 10.5}}}]}